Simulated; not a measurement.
{"formula": "Ca3Rh(CN)3", "space_group": "P6_3/m", "property": "Bader charges", "method": {"name": "r²SCAN, with Bader's analysis of the density", "program": "our DFT code", "known_error": "In our tests on over 100 crystals, our DFT code's and VASP's mean charges of an element differed by 0.01 e in the median, and by about 0.3 e at most, in perchlorates, where our DFT code's match a calculation with all the electrons."}, "notes": ["A Bader charge is not an oxidation state: in a salt it's usually smaller, and in an alloy it also counts how the atoms share the space.", "Our own script averages the atoms' charges, and gives any maximum of the density on a bond between two like atoms of a non-metal or metalloid to those atoms."], "values": {"mean_charges_e": {"Ca": 1.53, "Rh": -0.33, "C": 0.23, "N": -1.66}, "mean_basin_volumes_Å3": {"Ca": 13.6, "Rh": 28.3, "C": 11.4, "N": 19.0}}, "structure": {"cell": {"a": 8.543, "c": 5.084}, "sites": [["Ca", "6h", 0.357, 0.0585, 0.25], ["Rh", "2c", "1/3", "2/3", 0.25], ["C", "6h", 0.1313, 0.7, 0.25], ["N", "6h", 0.0157, 0.7452, 0.25]], "relaxed_in": "r²SCAN", "starting_structure": "a guess, made by putting other elements into a known structure and scaling its cell"}, "ground_state": {"method": "r²SCAN", "program": "our DFT code", "energy_above_hull_meV_per_atom": 40, "magnetic_order": "none"}, "notes_on_the_results": {"notes": ["The remaining notes are on the crystal's structure and ground state.", "At its size, the gap in r²SCAN is typically 20 to 40% too narrow, by our tests, and can be under half the real one."]}, "run_times": {"this_property": ["Our DFT code, r²SCAN single point with Bader charges (20 atoms, 200 k-points): 28 s on 4 vCPUs (AMD EPYC)."]}}